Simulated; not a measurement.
{"formula": "CsBaHg4", "space_group": "P6/mmm", "property": "Bader charges", "method": {"name": "r²SCAN, with Bader's analysis of the density", "program": "our DFT code", "known_error": "In our tests on over 100 crystals, our DFT code's and VASP's mean charges of an element differed by 0.01 e in the median, and by about 0.3 e at most, in perchlorates, where our DFT code's match a calculation with all the electrons."}, "notes": ["A Bader charge is not an oxidation state: in a salt it's usually smaller, and in an alloy it also counts how the atoms share the space.", "Our own script averages the atoms' charges, and gives any maximum of the density on a bond between two like atoms of a non-metal or metalloid to those atoms.", "Electrons between the atoms, as in an electride, count as an atom's unless the density has a maximum there.", "The values leave out spin–orbit coupling."], "structure": {"cell": {"a": 5.245, "c": 9.223}, "sites": [["Cs", "1a", 0, 0, 0], ["Ba", "1b", 0, 0, 0.5], ["Hg", "4h", "1/3", "2/3", 0.2934]], "relaxed_in": "r²SCAN", "starting_structure": "a guess, made by putting other elements into another crystal's structure, and relaxing or resizing it with learned potentials"}, "values": {"mean_charges_e": {"Cs": 0.7, "Ba": 1.3, "Hg": -0.5}, "mean_basin_volumes_Å3": {"Cs": 43.3, "Ba": 28.3, "Hg": 37.0}}, "ground_state": {"method": "r²SCAN", "program": "our DFT code", "energy_above_hull_meV_per_atom": 8, "magnetic_order": "none"}, "run_times": {"this_property": ["Our DFT code, r²SCAN single point with Bader charges (6 atoms, 600 k-points): 35 s on 4 vCPUs (Intel Xeon)."]}}